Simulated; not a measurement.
{"series": "Adsorption of the methylaluminium chlorides on 4H-SiC(000-1), with one H on each top C atom", "what_changes": "the number of Cl", "about": "These values are gathered from the members' own records, and the series may have further members that aren't given here. A pair of members is compared in the methods that have both. The methods disagree on it if two put it in opposite orders, each by more than any stated margin, and it's otherwise too close to tell if one is within that margin. Signs are counted likewise. A percentage is null where the mean size is within the margin. Agreement between methods doesn't show that they're right.", "quantities": [{"quantity": "adsorption energy, in eV", "methods_and_checks": ["Plane-wave PAW DFT, with one adsorbate in a periodic slab's cell. A learned potential proposed the poses, r²SCAN+rVV10 relaxed the best, and the other functionals took its lowest structure, which they relaxed again on metals and left as it was elsewhere, so another form may be lower in them. Each value is for the lowest structure found in which the adsorbate stays whole, counted from the clean slab and the free adsorbate, and is negative for binding. A member that reacted in every start, or in effect in its lowest structure, is missing. Reactions weren't searched for and no barrier was calculated, so a member with no remark on a lower product may be only metastable too. Members can also differ in their cell, as each one's coverage shows, and unlike surfaces in their slab's thickness and in how fully they're ended."], "members": [{"member": "AlMe3", "note": "1.0 per nm²; no bond to the surface; counted from the monomer, though its vapour can be largely dimers; its class is unchecked against measurements", "r²SCAN+rVV10": -0.45, "rev-vdW-DF2": -0.42, "RPBE-D3": -0.52, "HSE06-D3": -0.59, "ωB97M-V": -0.54}, {"member": "AlMe2Cl", "note": "1.0 per nm²; no bond to the surface; counted from the monomer, though its vapour can be largely dimers; its class is unchecked against measurements", "r²SCAN+rVV10": -0.44, "rev-vdW-DF2": -0.42, "RPBE-D3": -0.51, "HSE06-D3": -0.6, "ωB97M-V": -0.53}, {"member": "AlCl3", "note": "1.0 per nm²; Al partly bonded to the surface's H at 2.14 Å; counted from the monomer, though its vapour can be largely dimers; its class is unchecked against measurements", "r²SCAN+rVV10": -0.47, "rev-vdW-DF2": -0.45, "RPBE-D3": -0.53, "HSE06-D3": -0.67, "ωB97M-V": -0.52}], "agreement": {"margin": 0.05, "all methods": {"on_each_member's_sign": {"agree": 3, "disagree": 0}, "on_each_pair's_order": {"agree": 0, "disagree": 0, "too_close_to_tell": 3}}, "rev-vdW-DF2 against r²SCAN+rVV10": {"on_each_member's_sign": {"agree": 3, "disagree": 0}, "on_each_pair's_order": {"agree": 0, "disagree": 0, "too_close_to_tell": 3}, "mean_difference": 0.0233, "mean_absolute_difference_as_percent_of_the_mean_size": 5.1, "mean_absolute_difference_in_changes_between_members_as_percent_of_their_mean_size": null}, "RPBE-D3 against r²SCAN+rVV10": {"on_each_member's_sign": {"agree": 3, "disagree": 0}, "on_each_pair's_order": {"agree": 0, "disagree": 0, "too_close_to_tell": 3}, "mean_difference": -0.0667, "mean_absolute_difference_as_percent_of_the_mean_size": 14.7, "mean_absolute_difference_in_changes_between_members_as_percent_of_their_mean_size": null}, "HSE06-D3 against r²SCAN+rVV10": {"on_each_member's_sign": {"agree": 3, "disagree": 0}, "on_each_pair's_order": {"agree": 0, "disagree": 0, "too_close_to_tell": 3}, "mean_difference": -0.167, "mean_absolute_difference_as_percent_of_the_mean_size": 36.8, "mean_absolute_difference_in_changes_between_members_as_percent_of_their_mean_size": null}, "ωB97M-V against r²SCAN+rVV10": {"on_each_member's_sign": {"agree": 3, "disagree": 0}, "on_each_pair's_order": {"agree": 0, "disagree": 0, "too_close_to_tell": 3}, "mean_difference": -0.0767, "mean_absolute_difference_as_percent_of_the_mean_size": 16.9, "mean_absolute_difference_in_changes_between_members_as_percent_of_their_mean_size": null}}}]}